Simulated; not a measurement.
{"formula": "CaAu3Al2", "space_group": "Pnma", "property": "plasma frequency and Fermi velocity", "method": {"name": "r²SCAN", "program": "The DFT code and BoltzTraP2 26.3.1", "known_error": "In our tests on 28 metals, its plasma frequencies missed the measured ones by 13% in the median and were mostly too high, most of all in the magnets Fe and FeSn, at 1.7 and 2.6 times the measured."}, "notes": ["BoltzTraP2 interpolated the bands from 3826 irreducible k-points. The sums over the Fermi surface are at 300 K, without spin–orbit coupling. The plasma frequency is Drude's, unscreened. All electrons are taken to have one mean free path λ, which isn't calculated. Correlations that make electrons heavier are left out."], "values": {"plasma_frequency_eV": 3.48, "rms_fermi_velocity_1e5_m_per_s": 4.98, "resistivity_times_mean_free_path_1e-16_ohm_m2": 21.9, "lowest_plasma_frequency_eV": 3.33, "highest_plasma_frequency_eV": 3.58, "resistivity_times_mean_free_path_along_best_axis_1e-16_ohm_m2": 20.9, "resistivity_times_mean_free_path_along_worst_axis_1e-16_ohm_m2": 23.6}, "structure": {"cell": {"a": 12.999, "b": 5.449, "c": 6.785}, "sites": [["Ca", "4c", 0.0921, 0.25, 0.1775], ["Au", "4c", 0.2756, 0.25, 0.8807], ["Au", "4c", 0.319, 0.25, 0.4778], ["Au", "4c", 0.4891, 0.25, 0.9073], ["Al", "8d", 0.1472, 0.5, 0.6674]], "relaxed_in": "r²SCAN", "starting_structure": "a guess, made by putting other elements into another crystal's structure, and relaxing or resizing it with learned potentials"}, "ground_state": {"method": "r²SCAN", "program": "dft", "energy_above_hull_meV_per_atom": 8, "magnetic_order": "none"}, "notes_on_the_results": {"notes": ["The plasma frequency is 3.58 eV along c, 3.52 along b and 3.33 along a, with a root mean square of 3.48. On their own k-mesh, these sums have 0.37 states per eV and atom at the Fermi level.", "The resistivity times λ is 20.9 × 10⁻¹⁶ Ω m² along b, 21.5 along c and 23.6 along a, with a harmonic mean of 21.9."]}, "run_times": {"this_property": ["r²SCAN single point with band energies, 16 runs (24 atoms, 108 k-points): from 21 s (bands at 92 k-points) to 2.3 min (bands at 320 k-points) on 16 vCPUs, summing to 20 min.", "BoltzTraP2, band interpolation and Boltzmann transport, 5 runs (24 atoms, 8 bands): from 3 s (40 irreducible k-points) to 12 s (1,380 irreducible k-points) on 4 vCPUs (AMD EPYC), summing to 27 s.", "BoltzTraP2, band interpolation and Boltzmann transport (24 atoms, 8 bands, 3,826 irreducible k-points): 70 s on 32 vCPUs (AMD EPYC).", "Together these used 5.9 vCPU-hours."]}}